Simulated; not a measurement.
{"reaction": "SiH2I2 + HI → SiHI3 + H2", "what": "Protolysis in the gas: the I of HI takes the place of H on Si, and that leaves with its H.", "about": "One reaction of two uncharged molecules in the gas. The first is a precursor for atomic layer or chemical vapour deposition, a fragment of one or the product of its earlier exchanges, and the other a co-reactant, etchant, by-product or radical that it may meet. Such reactions run where doses overlap, and are only analogues of those on a surface. The reaction was listed by rule, so the same pair may react faster in another way, and its molecules may never have been made. Each is taken as a monomer, though some, such as BH3 and many of Al's, dimerise. Formulas show which atoms are joined, and no multiple bonds.", "method": {"program": "PySCF 2.15.1, in Gaussian basis sets with density fitting. Elements beyond Kr have scalar-relativistic core potentials, and lighter ones no relativity.", "search": "The learned potential OrbMol-v2 searched each molecule's shapes, conformers and spins. It sought the path from random guesses with the bonds half made, and by drawing the free molecules together, and followed each saddle down on both sides. Isomers of one complex are taken to interconvert freely.", "structures": "The lowest few forms of each molecule and the lowest path's saddles were relaxed in ωB97X-D3(BJ), in def2-TZVP with def2-SVP on C and H. So were that path's intermediates, and the reactants' complex and the deepest one where the potential binds them by over 34 kJ/mol, in one whole spin. That functional also gave the harmonic vibrations (by finite differences), the dipoles, the Mayer bond orders and the Hirshfeld charges, whose free atoms are spherical, spin-restricted Hartree–Fock ones.", "energies": "Single points on those structures in def2-TZVPD, with no counterpoise correction. ωB97M-V is the main method, and each molecule has the spin that is lowest in it. Open shells are unrestricted, and so is a singlet saddle, pair's complex or molecule with a partly filled d shell, where ωB97X-D3(BJ) finds that lower. Those states were tested for stability only in that functional, from which the others start. The d⁰ molecules of Cr, Ru and Os were tested too, unless a doubt says otherwise, but are taken as open shells only where all four functionals prefer that by 8 kJ/mol or more, since exact exchange favours it. Other singlet molecules are restricted and untested. r²SCAN has no exact exchange, and usually puts barriers too low. Spin–orbit coupling is left out, but for the levels of free O, OH and halogen atoms, which are from separate first-order PBE0 runs in our DFT code.", "CCSD(T)": "On restricted Hartree–Fock orbitals with a frozen core, in def2-TZVPP, plus MP2's change on going to def2-QZVPP. It isn't extrapolated to a complete basis. Transition metals' outer s and p shells, and the d shells of Ga to Br and In to I, are correlated in these valence bases with no counterpoise correction, which overbinds their saddles and complexes (by up to 26 kJ/mol, or 39%, in a few tests in MP2).", "thermal_terms": "Ideal gases at 1 bar, of rigid rotors with unscaled harmonic vibrations, each in one conformer. The entropy of modes under about 100 cm⁻¹ is damped by Grimme's formula. All the methods share these terms.", "rates": "Transition-state theory from the free reactants over each saddle, with Eckart's tunnelling. That is in series with their meeting, as hard spheres 5 Å across, and with the products' parting, by detailed balance with such a meeting (or for a single product, with its falling apart at kT/h). They're forward rates, in the limit of high pressure, with any complex in a steady state. An error of 10 kJ/mol changes one eightfold at 300 °C. The shared entropies' error can be tenfold too, and isn't in the spread."}, "known_errors": ["Against measurements on small molecules, ωB97M-V missed three of our five marks. Its reaction enthalpies are off by 7 kJ/mol on average (8%) in 27 cases with no transition metal, which passed, and by 20 (24%) in 14 with one, which missed. Its 16 rates of abstraction are off threefold on average, which passed. Its 12 other rates are off twentyfold, and their changes between like cases by 106%, which missed. The worst are its only two of transition metals: Ti(NMe2)4 with NH3 is ten million times too slow, for no known reason, and Fe(CO)4 with H2, which changes spin, 20,000 times too fast. Its 20 activation energies are off by 7 kJ/mol (42%), which missed. In that order CCSD(T), which lacks that Ti case, is off by 6%, 16%, elevenfold, eightfold and 21%. Four more cases have no calculated rate. Nearly all the rates are of silanes and germanes, and none is of Mo, W, Ru, Rh or Ir, nor of an exchange between centres, a silylation, an addition to an oxo or a transfer of O.", "In 47 random cases with a rate, most of them small, a separate search from other random starts gave one over ten times higher in 1 (2%), by 300,000 times, and over ten times lower in 2.", "DFT refines only the potential's lowest saddle for a stage, unless that fails. "], "molecules": {"SiH2I2": {"spin": "singlet", "reacting_bonds": ["Si–H 1.48 Å, order 0.94"], "charges_e": ["Si +0.24"], "dipole_D": 0.84, "symmetry_number": 2}, "HI": {"spin": "singlet", "reacting_bonds": ["H–I 1.61 Å, order 0.99"], "dipole_D": 0.51, "symmetry_number": 1}, "SiHI3": {"spin": "singlet", "reacting_bonds": ["Si–I 2.40 Å, order 1.21"], "charges_e": ["Si +0.20"], "dipole_D": 0.39, "symmetry_number": 3}, "H2": {"spin": "singlet", "reacting_bonds": ["H–H 0.76 Å, order 1.00"], "dipole_D": 0.0, "symmetry_number": 2}}, "reaction_enthalpy_at_298_K_kJ_mol": {"ωB97M-V": -60.3, "PW6B95-D3(BJ)": -67.3, "PBE0-D3(BJ)": -66.0, "r²SCAN-D4": -66.7, "CCSD(T)": -63.3, "range": "7.0 kJ/mol, 11% of their mean size", "signs": "agree"}, "of_which_zero_point_kJ_mol": -6.8, "reaction_entropy_at_298_K_J_mol_K": -32.2, "ωB97M-V_reaction_free_energy_at_1_bar_kJ_mol": {"100 °C": -48.0, "200 °C": -44.6, "300 °C": -41.4, "400 °C": -38.2}, "paths": [{"whole_spin": "singlet", "tries": 192, "path": "The lowest found. A lower one may exist.", "stages": [{"saddle_between": "the reactants' complex and the products' complex, by descents in DFT", "imaginary_mode_cm-1": "752i", "enthalpy_over_the_free_reactants_at_298_K_kJ_mol": {"ωB97M-V": 163.0, "PW6B95-D3(BJ)": 145.8, "PBE0-D3(BJ)": 135.2, "r²SCAN-D4": 136.5, "CCSD(T)": 162.4, "range": "27.8 kJ/mol, 19% of their mean size", "signs": "agree"}, "of_which_zero_point_kJ_mol": 2.2, "entropy_at_298_K_J_mol_K": -134.4, "parting": ["Si–H 1.68 Å, order 0.41", "H–I 2.08 Å, order 0.26"], "forming": ["Si–I 2.83 Å, order 0.66", "H–H 0.90 Å, order 0.45"], "other_bonds_between_the_two": ["Si–H 1.79 Å, order 0.24"], "charge_on_the_first_reactants_atoms_e": 0.16, "structure_Å": "I 0.00 0.00 0.00; Si -0.63 -1.94 -1.23; H -1.08 -1.95 -2.62; H -1.02 -3.25 -0.26; I 1.50 -3.18 -1.43; I -3.37 -1.53 -0.70; H -1.83 -2.86 -0.28"}]}], "rates": {"°C": [100, 200, 300, 400], "log10_rate_constant_cm3_per_molecule_and_s": {"ωB97M-V": [-36.1, -31.2, -28.0, -25.7], "PW6B95-D3(BJ)": [-33.7, -29.3, -26.4, -24.3], "PBE0-D3(BJ)": [-32.2, -28.1, -25.4, -23.5], "r²SCAN-D4": [-32.4, -28.3, -25.6, -23.6], "CCSD(T)": [-36.0, -31.1, -27.9, -25.6], "range": [3.9, 3.1, 2.6, 2.2]}, "ωB97M-V_log10_chance_per_collision": [-26.5, -21.6, -18.4, -16.2], "ωB97M-V_limited_at_300_°C_by": "a saddle", "ωB97M-V_tunnelling_factor_at_the_highest_saddle": [1.5, 1.3, 1.2, 1.1]}, "run_times": ["search over shapes, conformers and spins, with the learned potential OrbMol-v2, 4 runs (2 to 5 atoms): 7 to 16 s each on 4 vCPUs (AMD EPYC, Intel Xeon).", "ωB97X-D3(BJ) relaxations and vibrations, and single points in four functionals, in PySCF, 3 runs (2 to 5 atoms): 8 to 118 s each on 4 vCPUs (AMD EPYC).", "ωB97X-D3(BJ) relaxations and vibrations, and single points in four functionals, in PySCF (5 atoms): 191 s on 8 vCPUs (AMD EPYC).", "search for a reaction's path, with the learned potential OrbMol-v2, 2 runs (7 atoms): 67 to 183 s each on 16 vCPUs (AMD EPYC, Intel Xeon).", "ωB97X-D3(BJ) saddle search and vibrations, and single points in four functionals, in PySCF (7 atoms): 876 s on 8 vCPUs (AMD EPYC).", "CCSD(T) in a triple-zeta basis, and MP2 in that and a quadruple-zeta one, in PySCF (7 atoms): 465 s on 16 vCPUs (AMD EPYC).", "CCSD(T) in a triple-zeta basis, and MP2 in that and a quadruple-zeta one, in PySCF, 2 runs (5 atoms): 122 to 501 s each on 8 vCPUs (AMD EPYC).", "CCSD(T) in a triple-zeta basis, and MP2 in that and a quadruple-zeta one, in PySCF, 2 runs (2 atoms): 4 to 5 s each on 4 vCPUs (AMD EPYC)."]}